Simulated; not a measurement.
{"material": "R32 Ga₇Te₁₀(01-12) on F-43m InAs(110)", "family": "junctions of semiconductors and insulators", "design": {"substrate": "InAs", "film": "Ga7Te10", "fit": 1}, "method": "One abrupt interface between two stoichiometric slabs in vacuum, at 0 K, with the film strained to the substrate. Indices are on the axes of each space group's standard setting. Each crystal was relaxed beforehand in r²SCAN+rVV10 in VASP. The learned potential PET-MAD ranked its faces and endings, and with D3 chose the arrangement, and but for magnetic metals and some other magnets set the film's thinning and inner displacements and each slab's far face, which DFT holds as they are. r²SCAN+rVV10 in our DFT code (PAW, 480 eV, dipole correction) relaxed up to 6 Å on each side of the interface, and the same atoms of each slab alone, for up to three pairs of endings. The values are those of the pair with the highest work of separation less the cost of its two cuts, which is the potential's less what the bare slabs gain in DFT. Band edges are those of the unstrained bulk crystals in HSE06, plus any spin–orbit shift from r²SCAN in VASP, lined up by the atoms' potentials in each slab's middle, and followed to the interface along any field there.", "check_against_measurements": {"summary": "The valence offsets were compared with published measurements on 103 pairs, whatever face was measured, and the conduction offsets on 40, many of them derived from measured gaps. They were 0.91 and 0.93 eV off (root mean square). Half of the valence offsets were within 0.38 eV, but 19 missed by over 1 eV, and the worst by 3.9 eV. Sorted afterwards, those with a face that is said to be made neutral by a partly filled plane, or with a warning of a field, did no better than predicting no change, and those with a gap of over 6 eV were about 1.2 eV off. The work and the dipole are unchecked. About a fifth of the library was added after this comparison: most of its magnets, ordered alloys and semimetals, every crystal of over 24 atoms, and those with Pr, Nd or a noble gas.", "properties": {"valence offset": {"bar": "missed, with a mean error in a change of 0.92 eV, against a bar of 0.35 and 1.76 for predicting no change", "least_change_taken_as_resolved": "0.95 eV"}, "conduction offset": {"bar": "missed, with a mean error in a change of 0.70 eV, against a bar of 0.35 and 1.42 for predicting no change", "least_change_taken_as_resolved": "0.95 eV"}}}, "known_limit": "Our DFT code often warns that a k-mesh, which is shifted off Γ, lacks the crystal's symmetry. For 107 bulk crystals with that warning, the HSE06 gaps were within 0.1 eV of VASP's. Its effect on the slabs is untested.", "warnings": ["Only those faces of Ga₇Te₁₀ that have small cells were tried, so it may have one of lower energy.", "Nothing tests how far the two crystals would react in time, or whether this interface could be grown. Other faces, endings or oxygen contents can give very different values."], "caution": "Some of these results are doubtful; see the notes after them.", "substrate": {"formula": "InAs", "space_group": "F-43m", "lattice_lengths_A": [6.088, 6.088, 6.088], "face": "(110)", "cells_in_the_ending": 1, "outer_planes_before_relaxing": "InAs, InAs at 2.2 Å", "on_the_relaxed_bare_face": "each element's outermost atom lies at a depth of 0.0 Å for As and 0.7 Å for In", "hse06_gap_eV": 0.29, "r2scan_rvv10_gap_without_spin_orbit_coupling_eV": 0.12, "spin_orbit_coupling_included": true, "bare_ionisation_energy_eV": 5.13, "bare_electron_affinity_eV": 4.84}, "film": {"formula": "Ga7Te10", "space_group": "R32", "lattice_lengths_A": [14.383, 14.383, 17.891], "face": "(01-12)", "cells_in_the_ending": 1, "outer_planes_before_relaxing": "Te, Ga₂Te at 0.7 Å, GaTe at 1.1 Å, Te₂ at 1.6 Å (the cut goes through a plane of Te₂, and leaves it partly filled, with Te)", "on_the_relaxed_bare_face": "each element's outermost atom lies at a depth of 0.0 Å for Te and 1.3 Å for Ga", "note": "The lattice lengths are the unstrained crystal's, and the bare levels the strained film's.", "hse06_gap_eV": 1.49, "r2scan_rvv10_gap_without_spin_orbit_coupling_eV": 1.15, "spin_orbit_coupling_included": true, "bare_ionisation_energy_eV": 5.66, "bare_electron_affinity_eV": 4.17}, "fit": "1 cell of Ga₇Te₁₀(01-12) on 6 of InAs(110), with [01-1-1] along [1-1-1], in 157.2 Å² and 268 atoms; the film is strained by +3.7% and +3.1% in the plane and −1.5% along its normal", "values": {"valence_offset_eV": -0.23, "conduction_offset_eV": 0.97, "work_of_separation_J_per_m2": 0.56, "shortest_distance_across_A": 2.4, "interface_dipole_eV": 0.3, "alignment": "straddling (type I), with the lower conduction edge in InAs and the higher valence edge in InAs"}, "standard_errors": {"valence_offset_eV": 0.2, "conduction_offset_eV": 0.2, "interface_dipole_eV": 0.2}, "definitions": {"valence_offset_eV": "The film's valence edge less the substrate's.", "conduction_offset_eV": "The film's conduction edge less the substrate's.", "work_of_separation_J_per_m2": "The energy to part the interface into two relaxed slabs, with the film still strained.", "shortest_distance_across_A": "The shortest distance between an atom of the substrate and one of the film.", "interface_dipole_eV": "How far joining raises the film's levels against the substrate's, from where a common vacuum level puts them.", "standard_errors": "Rough allowances for tied endings, a field in a slab, charge in r²SCAN's bands or a semimetal's gap on the k-mesh. They aren't statistical, and leave out the method's own error."}, "search": ["the learned potential PET-MAD, with D3's dispersion, relaxed 32 placings, and has a work of separation of 0.53 J/m² for this one", "InAs ends, before relaxing and in one cell of its face, in InAs, InAs at 2.2 Å", "Ga₇Te₁₀ ends, before relaxing and in one cell of its face, in Te, Ga₂Te at 0.7 Å, GaTe at 1.1 Å, Te₂ at 1.6 Å (the cut goes through a plane of Te₂, and leaves it partly filled, with Te)", "Ga₇Te₁₀ is chiral, and the search may have laid it in either hand"], "other_endings": [], "bonding": "shortest distance across 2.40 Å (Ga–As, the film's atom first); contacts within 1.17 times their covalent radii and 0.7 Å of both atoms' shortest: Ga–As 2.5 per nm² at 2.40–2.54 Å, Te–As 0.6 per nm² at 2.63 Å, Te–In 3.2 per nm² at 2.96–3.25 Å", "structure": {"cell_A": [[8.609, 6.088, 0.0], [-8.609, 12.175, 0.0], [0.0, 0.0, 64.8]], "symbols": "In As In As In As In As In As In As In As In As In As In As In As In As In As In As In As In As In As In As In As In As In As In As In As In As In As In As In As In As In As In As In As In As In As In As In As In As In As In As In As In As In As In As In As In As In As In As In As In As In As In As In As In As In As In As In As In As In As In As In As In As In As In As In As In As In As In As Te Ga Ga Te Ga Te Te Te Te Ga Te Te Te Ga Te Ga Ga Ga Ga Te Ga Te Te Te Ga Te Te Te Te Ga Te Ga Ga Te Te Ga Ga Te Ga Te Te Te Te Ga Te Te Te Ga Te Ga Ga Ga Ga Te Ga Te Te Te Ga Te Te Te Te Ga Te Ga Ga Te Te Ga Ga Te Ga Te Te Te Te Ga Te Te Te Ga Te Ga Ga Ga Ga Te Ga Te Te Te Ga Te Te Te Te Ga Te Ga Ga Te Te Ga Ga Te Ga Te Te Te Te Ga Te Te Te Ga Te Ga Ga Ga Ga Te Ga Te Te Te Ga Te Te Te Te Ga Te Ga Ga Te", "substrate_atoms": 132, "positions_from_the_learned_potential_A": [[-4.3, 6.52, 7.39], [-2.15, 7.81, 6.65], [-2.14, 9.12, 8.96], [-4.3, 10.64, 9.09], [-4.3, 6.11, 11.24], [-2.15, 7.64, 11.18], [-2.15, 9.13, 13.36], [-4.3, 10.65, 13.36], [-0.0, 12.18, 15.51], [-2.15, 7.61, 15.51], [-2.15, 9.13, 17.66], [-0.0, 10.65, 17.66], [4.3, 12.18, 19.81], [-2.15, 7.61, 19.81], [-2.15, 9.13, 21.97], [-4.3, 10.65, 21.97], [-4.29, 6.09, 24.11], [-2.2, 7.68, 24.16], [-2.17, 9.14, 26.39], [-4.33, 10.62, 26.32], [4.07, 11.88, 28.17], [-2.19, 6.99, 27.86], [-4.3, 12.61, 7.39], [-2.15, 13.9, 6.65], [-2.14, 15.21, 8.96], [4.31, 4.55, 9.09], [-4.3, 12.2, 11.24], [-2.15, 13.73, 11.18], [-2.15, 15.22, 13.36], [4.3, 4.57, 13.36], [-0.0, 18.26, 15.51], [-2.15, 13.7, 15.51], [-2.15, 15.22, 17.66], [-0.0, 16.74, 17.66], [-4.3, 12.18, 19.81], [-2.15, 13.7, 19.81], [-2.15, 15.22, 21.97], [4.3, 4.57, 21.97], [-4.22, 12.15, 24.11], [-2.09, 13.71, 24.12], [-2.11, 15.43, 26.09], [4.36, 4.73, 26.1], [-4.49, 12.3, 28.29], [-2.29, 13.85, 28.2], [0.0, 0.43, 7.39], [2.16, 1.72, 6.65], [2.16, 3.03, 8.96], [0.01, 4.55, 9.09], [0.0, 0.02, 11.24], [2.16, 1.55, 11.18], [2.15, 3.04, 13.36], [0.0, 4.57, 13.36], [4.3, 6.09, 15.51], [-6.46, 13.7, 15.51], [2.15, 3.04, 17.66], [4.3, 4.57, 17.66], [0.0, 0.0, 19.81], [-6.46, 13.7, 19.81], [2.15, 3.04, 21.97], [0.0, 4.57, 21.97], [8.59, 6.08, 24.13], [-6.41, 13.58, 24.02], [2.29, 3.18, 25.86], [-0.01, 4.33, 26.08], [0.18, 0.31, 28.67], [2.28, 1.98, 28.18], [0.0, 6.52, 7.39], [2.16, 7.81, 6.65], [2.16, 9.12, 8.96], [0.01, 10.64, 9.09], [0.0, 6.11, 11.24], [2.16, 7.64, 11.18], [2.15, 9.13, 13.36], [-0.0, 10.65, 13.36], [4.3, 12.18, 15.51], [2.15, 7.61, 15.51], [2.15, 9.13, 17.66], [4.3, 10.65, 17.66], [0.0, 6.09, 19.81], [2.15, 7.61, 19.81], [2.15, 9.13, 21.97], [-0.0, 10.65, 21.97], [-0.13, 6.08, 24.07], [2.04, 7.57, 24.08], [2.08, 8.9, 26.33], [0.01, 10.63, 26.38], [0.28, 6.11, 27.9], [2.1, 7.75, 28.68], [0.0, 12.61, 7.39], [2.16, 13.9, 6.65], [-6.45, 9.12, 8.96], [0.01, 16.73, 9.09], [0.0, 12.2, 11.24], [2.16, 13.73, 11.18], [2.15, 15.22, 13.36], [-0.0, 16.74, 13.36], [-4.3, 12.18, 15.51], [2.15, 13.7, 15.51], [2.15, 15.22, 17.66], [-4.3, 10.65, 17.66], [0.0, 12.18, 19.81], [2.15, 13.7, 19.81], [2.15, 15.22, 21.97], [-0.0, 16.74, 21.97], [0.02, 12.14, 24.13], [2.15, 13.7, 24.18], [2.11, 15.25, 26.31], [0.06, 16.92, 26.48], [-0.07, 12.48, 28.21], [2.2, 13.74, 28.58], [4.31, 6.52, 7.39], [6.46, 7.81, 6.65], [-2.14, 3.03, 8.96], [4.31, 10.64, 9.09], [4.31, 6.11, 11.24], [6.46, 7.64, 11.18], [6.46, 9.13, 13.36], [4.3, 10.65, 13.36], [-0.0, 6.09, 15.51], [6.46, 7.61, 15.51], [6.46, 9.13, 17.66], [-0.0, 4.57, 17.66], [4.3, 6.09, 19.81], [6.46, 7.61, 19.81], [6.46, 9.13, 21.97], [4.3, 10.65, 21.97], [4.29, 6.23, 23.97], [6.48, 7.65, 24.19], [6.4, 8.98, 26.5], [4.2, 10.39, 26.1], [4.07, 6.05, 28.33], [6.34, 7.5, 28.89], [7.32, 7.86, 58.15], [3.58, 10.58, 57.0], [-4.78, 14.34, 57.28], [1.24, 11.78, 57.28], [1.31, 14.27, 56.43], [3.21, 8.06, 56.97], [-0.73, 15.67, 56.87], [-3.0, 11.91, 56.48], [-2.9, 5.72, 56.59], [-1.45, 3.54, 56.4], [0.91, 4.72, 55.83], [-6.99, 12.83, 55.76], [-0.84, 8.76, 55.22], [-2.09, 14.03, 55.3], [-5.3, 8.8, 54.92], [0.65, 10.83, 54.78], [-4.92, 11.54, 54.73], [3.9, 8.38, 54.49], [2.17, 2.81, 54.4], [6.49, 8.03, 54.26], [0.25, 6.66, 54.12], [4.69, 3.62, 54.56], [3.02, 10.77, 53.54], [-0.44, 12.91, 53.44], [1.52, 14.7, 52.91], [0.02, 16.89, 52.9], [2.56, 6.81, 52.79], [-1.73, 5.78, 52.5], [-4.28, 11.91, 52.23], [-1.39, 3.14, 52.03], [1.29, 2.75, 51.86], [2.05, 9.18, 51.64], [-6.75, 12.33, 51.64], [3.07, 13.84, 51.04], [-0.4, 9.62, 51.03], [-0.87, 16.47, 50.42], [-0.83, 7.16, 50.43], [5.48, 5.7, 50.21], [6.03, 8.35, 50.04], [-1.29, 14.0, 49.84], [3.65, 9.56, 49.57], [1.23, 5.88, 49.28], [-7.42, 11.59, 49.17], [-5.79, 9.46, 49.12], [-3.46, 10.74, 48.63], [-2.64, 6.76, 48.51], [3.39, 2.66, 48.09], [2.12, 8.03, 47.97], [-1.13, 2.61, 47.83], [4.92, 4.75, 47.75], [-0.66, 5.22, 47.51], [-0.58, 14.41, 47.41], [-2.01, 8.98, 47.16], [2.04, 13.99, 47.08], [-4.15, 12.74, 46.95], [0.47, 9.7, 46.81], [-1.38, 16.78, 46.41], [3.76, 6.71, 46.28], [5.74, 8.49, 45.8], [4.26, 10.72, 45.74], [-1.83, 12.84, 45.64], [-6.12, 11.81, 45.35], [-0.07, 5.76, 45.08], [-5.78, 9.17, 44.88], [-3.1, 8.78, 44.7], [-2.34, 15.2, 44.49], [-2.54, 6.18, 44.49], [7.29, 7.68, 43.88], [3.81, 3.47, 43.87], [3.34, 10.32, 43.27], [-5.22, 13.19, 43.27], [1.09, 11.73, 43.05], [1.63, 14.38, 42.88], [2.92, 7.85, 42.68], [-0.75, 15.59, 42.41], [-3.16, 11.9, 42.13], [-3.2, 5.44, 42.01], [-1.58, 3.31, 41.96], [0.76, 4.58, 41.48], [-7.03, 12.78, 41.36], [-1.0, 8.68, 40.94], [-2.28, 14.05, 40.81], [-5.53, 8.63, 40.67], [0.53, 10.78, 40.59], [-5.06, 11.25, 40.36], [3.63, 8.26, 40.25], [2.2, 2.83, 40.0], [6.25, 7.84, 39.93], [0.06, 6.58, 39.79], [4.69, 3.55, 39.66], [2.84, 10.63, 39.25], [-0.63, 12.73, 39.12], [1.35, 14.52, 38.64], [-0.13, 16.74, 38.59], [2.38, 6.69, 38.48], [-1.9, 5.66, 38.19], [-4.46, 11.78, 37.92], [-1.56, 3.02, 37.72], [1.11, 2.62, 37.55], [1.87, 9.05, 37.33], [-6.93, 12.2, 37.33], [2.89, 13.71, 36.73], [-0.58, 9.5, 36.72], [-1.05, 16.34, 36.11], [-1.0, 7.04, 36.11], [5.31, 5.58, 35.89], [5.85, 8.23, 35.73], [-1.47, 13.87, 35.53], [3.47, 9.44, 35.26], [1.08, 5.76, 34.98], [-7.62, 11.46, 34.82], [-6.02, 9.34, 34.86], [-3.71, 10.65, 34.56], [-2.82, 6.63, 34.22], [3.22, 2.58, 33.77], [1.93, 7.94, 33.65], [-1.42, 2.45, 33.33], [4.79, 4.7, 33.43], [-0.87, 5.02, 33.31], [-0.76, 14.31, 33.11], [-2.11, 8.98, 33.18], [1.84, 13.78, 32.84], [-4.39, 12.55, 32.79], [0.31, 9.63, 32.51], [-1.58, 16.6, 31.91], [3.67, 6.72, 31.96], [5.58, 8.52, 31.11], [4.36, 10.91, 30.87], [-2.03, 12.6, 31.53], [-6.11, 11.52, 30.71], [-0.01, 5.64, 30.96], [-5.82, 8.87, 30.69], [-3.18, 9.05, 30.76], [-2.84, 14.87, 30.32], [-2.27, 6.65, 30.26], [3.25, 3.65, 29.99]], "relaxed_positions_A": [[-4.3, 6.52, 7.39], [-2.15, 7.81, 6.65], [-2.14, 9.12, 8.96], [-4.3, 10.64, 9.09], [-4.3, 6.11, 11.24], [-2.15, 7.64, 11.18], [-2.15, 9.13, 13.36], [-4.3, 10.65, 13.36], [0.0, 12.18, 15.51], [-2.15, 7.61, 15.51], [-2.15, 9.13, 17.66], [0.0, 10.65, 17.66], [4.3, 12.18, 19.81], [-2.15, 7.61, 19.81], [-2.15, 9.13, 21.97], [-4.3, 10.65, 21.97], [-4.32, 6.11, 24.12], [-2.21, 7.7, 24.16], [-2.08, 9.25, 26.37], [-4.32, 10.66, 26.32], [3.96, 12.06, 28.11], [-2.22, 7.02, 27.76], [-4.3, 12.61, 7.39], [-2.15, 13.9, 6.65], [-2.14, 15.21, 8.96], [4.31, 4.55, 9.09], [-4.3, 12.2, 11.24], [-2.15, 13.73, 11.18], [-2.15, 15.22, 13.36], [4.3, 4.57, 13.36], [0.0, 18.26, 15.51], [-2.15, 13.7, 15.51], [-2.15, 15.22, 17.66], [0.0, 16.74, 17.66], [-4.3, 12.18, 19.81], [-2.15, 13.7, 19.81], [-2.15, 15.22, 21.97], [4.3, 4.57, 21.97], [-4.22, 12.16, 24.13], [-2.09, 13.71, 24.11], [-2.09, 15.28, 26.23], [4.41, 4.69, 26.12], [-4.34, 12.43, 28.24], [-1.99, 13.66, 28.28], [0.0, 0.43, 7.39], [2.16, 1.72, 6.65], [2.16, 3.03, 8.96], [0.01, 4.55, 9.09], [0.0, 0.02, 11.24], [2.16, 1.55, 11.18], [2.15, 3.04, 13.36], [0.0, 4.57, 13.36], [4.3, 6.09, 15.51], [-6.46, 13.7, 15.51], [2.15, 3.04, 17.66], [4.3, 4.57, 17.66], [0.0, 0.0, 19.81], [-6.46, 13.7, 19.81], [2.15, 3.04, 21.97], [0.0, 4.57, 21.97], [8.58, 6.06, 24.17], [-6.42, 13.59, 24.01], [2.31, 3.17, 25.91], [-0.02, 4.34, 26.06], [0.16, 0.19, 28.77], [2.25, 1.96, 28.21], [0.0, 6.52, 7.39], [2.16, 7.81, 6.65], [2.16, 9.12, 8.96], [0.01, 10.64, 9.09], [0.0, 6.11, 11.24], [2.16, 7.64, 11.18], [2.15, 9.13, 13.36], [0.0, 10.65, 13.36], [4.3, 12.18, 15.51], [2.15, 7.61, 15.51], [2.15, 9.13, 17.66], [4.3, 10.65, 17.66], [0.0, 6.09, 19.81], [2.15, 7.61, 19.81], [2.15, 9.13, 21.97], [0.0, 10.65, 21.97], [-0.14, 6.1, 24.07], [2.06, 7.55, 24.06], [1.95, 8.99, 26.25], [0.03, 10.79, 26.45], [0.26, 6.14, 27.85], [2.07, 7.81, 28.61], [0.0, 12.61, 7.39], [2.16, 13.9, 6.65], [-6.45, 9.12, 8.96], [0.01, 16.73, 9.09], [0.0, 12.2, 11.24], [2.16, 13.73, 11.18], [2.15, 15.22, 13.36], [0.0, 16.74, 13.36], [-4.3, 12.18, 15.51], [2.15, 13.7, 15.51], [2.15, 15.22, 17.66], [-4.3, 10.65, 17.66], [0.0, 12.18, 19.81], [2.15, 13.7, 19.81], [2.15, 15.22, 21.97], [0.0, 16.74, 21.97], [0.02, 12.11, 24.18], [2.13, 13.73, 24.18], [2.11, 15.24, 26.39], [0.03, 16.89, 26.46], [0.1, 11.64, 29.23], [2.05, 13.8, 28.63], [4.31, 6.52, 7.39], [6.46, 7.81, 6.65], [-2.14, 3.03, 8.96], [4.31, 10.64, 9.09], [4.31, 6.11, 11.24], [6.46, 7.64, 11.18], [6.46, 9.13, 13.36], [4.3, 10.65, 13.36], [0.0, 6.09, 15.51], [6.46, 7.61, 15.51], [6.46, 9.13, 17.66], [0.0, 4.57, 17.66], [4.3, 6.09, 19.81], [6.46, 7.61, 19.81], [6.46, 9.13, 21.97], [4.3, 10.65, 21.97], [4.32, 6.21, 24.01], [6.48, 7.67, 24.2], [6.36, 9.02, 26.54], [4.15, 10.43, 26.12], [4.03, 6.08, 28.31], [6.3, 7.51, 28.89], [7.38, 7.93, 58.14], [3.63, 10.65, 56.99], [-4.72, 14.42, 57.27], [1.29, 11.85, 57.27], [1.37, 14.35, 56.43], [3.27, 8.13, 56.96], [-0.68, 15.74, 56.86], [-2.94, 11.98, 56.48], [-2.85, 5.8, 56.58], [-1.39, 3.61, 56.39], [0.96, 4.79, 55.82], [-6.93, 12.9, 55.75], [-0.78, 8.84, 55.21], [-2.03, 14.11, 55.29], [-5.25, 8.87, 54.91], [0.7, 10.9, 54.77], [-4.87, 11.61, 54.73], [3.95, 8.45, 54.49], [2.23, 2.89, 54.39], [6.54, 8.1, 54.25], [0.31, 6.73, 54.11], [4.75, 3.7, 54.55], [3.08, 10.85, 53.53], [-0.39, 12.98, 53.43], [1.58, 14.77, 52.9], [0.08, 16.96, 52.89], [2.62, 6.89, 52.78], [-1.67, 5.85, 52.49], [-4.23, 11.98, 52.22], [-1.33, 3.22, 52.02], [1.35, 2.82, 51.85], [2.11, 9.25, 51.64], [-6.7, 12.4, 51.64], [3.13, 13.91, 51.03], [-0.35, 9.7, 51.02], [-0.82, 16.54, 50.41], [-0.77, 7.24, 50.42], [5.54, 5.78, 50.2], [6.08, 8.43, 50.03], [-1.24, 14.07, 49.83], [3.7, 9.64, 49.56], [1.29, 5.95, 49.27], [-7.36, 11.66, 49.16], [-5.74, 9.54, 49.11], [-3.4, 10.81, 48.62], [-2.58, 6.83, 48.51], [3.45, 2.73, 48.08], [2.17, 8.1, 47.96], [-1.08, 2.68, 47.82], [4.98, 4.83, 47.74], [-0.61, 5.29, 47.5], [-0.53, 14.48, 47.4], [-1.96, 9.05, 47.15], [2.09, 14.06, 47.08], [-4.1, 12.81, 46.94], [0.53, 9.78, 46.8], [-1.32, 16.85, 46.4], [3.82, 6.78, 46.27], [5.79, 8.57, 45.79], [4.32, 10.79, 45.74], [-1.78, 12.91, 45.63], [-6.06, 11.88, 45.34], [-0.01, 5.83, 45.07], [-5.72, 9.24, 44.87], [-3.05, 8.85, 44.7], [-2.29, 15.28, 44.48], [-2.48, 6.25, 44.48], [7.34, 7.76, 43.87], [3.87, 3.55, 43.87], [3.4, 10.39, 43.26], [-5.16, 13.26, 43.26], [1.15, 11.8, 43.04], [1.69, 14.45, 42.88], [2.98, 7.92, 42.67], [-0.69, 15.66, 42.4], [-3.11, 11.97, 42.12], [-3.15, 5.51, 42.0], [-1.52, 3.39, 41.95], [0.81, 4.66, 41.47], [-6.98, 12.86, 41.35], [-0.94, 8.76, 40.93], [-2.22, 14.12, 40.81], [-5.47, 8.7, 40.67], [0.58, 10.85, 40.59], [-5.0, 11.32, 40.35], [3.69, 8.33, 40.24], [2.26, 2.9, 39.99], [6.31, 7.91, 39.92], [0.12, 6.66, 39.78], [4.75, 3.63, 39.65], [2.89, 10.7, 39.25], [-0.57, 12.81, 39.11], [1.4, 14.59, 38.63], [-0.08, 16.82, 38.58], [2.44, 6.76, 38.47], [-1.85, 5.73, 38.18], [-4.41, 11.86, 37.91], [-1.51, 3.09, 37.71], [1.17, 2.7, 37.54], [1.93, 9.13, 37.32], [-6.88, 12.27, 37.32], [2.95, 13.78, 36.72], [-0.53, 9.57, 36.71], [-0.99, 16.42, 36.1], [-0.95, 7.11, 36.11], [5.36, 5.65, 35.89], [5.9, 8.3, 35.72], [-1.41, 13.94, 35.52], [3.52, 9.51, 35.25], [1.11, 5.8, 34.99], [-7.57, 11.53, 34.82], [-5.98, 9.38, 34.81], [-3.67, 10.68, 34.59], [-2.76, 6.7, 34.21], [3.25, 2.68, 33.84], [1.98, 7.96, 33.68], [-1.4, 2.52, 33.29], [4.85, 4.75, 33.4], [-0.83, 5.09, 33.28], [-0.7, 14.4, 33.1], [-2.08, 9.06, 33.16], [1.91, 13.89, 32.77], [-4.41, 12.62, 32.87], [0.38, 9.67, 32.58], [-1.56, 16.64, 31.84], [3.7, 6.78, 31.96], [5.57, 8.6, 31.07], [4.39, 10.99, 30.83], [-2.09, 12.7, 31.65], [-5.97, 11.61, 30.73], [0.03, 5.75, 30.95], [-5.7, 8.96, 30.57], [-3.05, 9.11, 30.73], [-2.79, 14.87, 30.18], [-2.24, 6.69, 30.17], [3.27, 3.63, 29.97]], "largest_force_eV_per_A": 0.036}, "notes_on_the_results": {"warnings": ["r²SCAN all but closes InAs's gap, so its edges are less sure.", "The slab of Ga₇Te₁₀ carries a field, by which its levels are put 0.43 eV lower at the interface than in its middle. The values are less sure for that.", "Alone, the slab of Ga₇Te₁₀ has states deep in its gap, as a face that isn't fully reconstructed does. Its bare levels, the dipole and the work may therefore be far from a real surface's, and so may the line-up where the crystals hardly bond.", "In r²SCAN's narrower gaps the two crystals' bands overlap, so charge that passes between them may make the offsets too small.", "Alone, the slab of Ga₇Te₁₀ has rearranged, moving an atom of Ga by 1.4 Å. Its bare levels are that slab's, and the work is measured against it."]}, "run_times": ["structure search with the learned potential PET-MAD and D3 (268 atoms): 889 s on 16 vCPUs (AMD EPYC).", "r²SCAN+rVV10 potentials and edges of a bulk crystal in our DFT code, 2 runs (2 to 34 atoms): 4 to 32 s each on 16 vCPUs (AMD EPYC, Intel Xeon).", "HSE06 band edges of a bulk crystal in our DFT code (2 atoms): 6 s on 16 vCPUs (AMD EPYC).", "HSE06 band edges of a bulk crystal in our DFT code (34 atoms): 57 s on 60 vCPUs (AMD EPYC).", "r²SCAN+rVV10 relaxation of a slab in our DFT code (268 atoms): 3,973 s on 60 vCPUs (Intel Xeon).", "r²SCAN+rVV10 single point of a slab in our DFT code (268 atoms): 788 s on 60 vCPUs (Intel Xeon).", "r²SCAN+rVV10 relaxation of a slab in our DFT code, 2 runs (132 to 136 atoms): 330 to 809 s each on 16 vCPUs (Intel Xeon).", "r²SCAN+rVV10 single point of a slab in our DFT code, 2 runs (132 to 136 atoms): 179 to 182 s each on 16 vCPUs (AMD EPYC)."]}